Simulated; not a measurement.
{"subject": "Diffusion of Mo's own atoms along the coincidence interface of Mo(110) with Ti-terminated TiN(111)", "series": ["Solutes and the host's own atoms diffusing along the coincidence interface of Mo(110) with Ti-terminated TiN(111), in which the moving element changes", "Diffusion of the host's own atoms along interfaces of Mo (bcc), in which the liner or cap changes"], "method": "Plane-wave PAW r²SCAN, at a cutoff of 510 eV, with no spin–orbit coupling, zero-point energy, tunnelling or entropy. The periodic cell has 175 sites and one defect, 7.7 Å from its images. Its size is fixed, as are the atoms at its second interface, 13.5 Å away through the Mo and 9.6 Å on the other side. The perfect crystal's cell has 128 sites, and meshes that are about as dense. A learned potential proposed the defect's forms and the hops between them, some of several atoms at once, from 4.5 Å into the Mo, where heights are negative, to 1.0 Å beyond the interface. An optimiser of ours then relaxed on r²SCAN's forces the forms that might be lowest, and the forms and saddles of the lowest routes, aiming at 0.03 eV/Å, on 4 k-points and with a Gaussian smearing of 0.25 eV. Those runs had no spin. Each relaxed hop was traced from end to end, in steps that move no atom by more than about 1 Å, so a short one may have no points but its ends and its top. No frequencies were calculated. Each energy is a single point on 24 k-points, with a search for lower electronic states, extrapolated from a smearing of 0.15 eV. There the program solves a few k-points and interpolates to the rest, and the search's trials take a coarser mesh. The other methods are such single points on r²SCAN's deciding structures, on 24 k-points, scaled to their own volume of Mo: PBEsol (480 eV, lengths × 0.9932) and RPBE (480 eV, lengths × 1.008). Lengths, charges and moments are r²SCAN's. A route is a chain of hops that carries the defect on without end, at least partly along the named direction, and its migration barrier is its highest point over that defect's lowest form. An activation energy adds the cost of forming that defect, with the host's atoms taken from or given to the perfect crystal.", "known_errors": "In random cases without a gap, a second search, twice as hard and on another potential, changed the easiest direction's value by 0.03 eV on average (2% of the mean value), and by over 0.1 eV in 4 of 32, and the other direction's by 0.02 eV on average (1% of the mean value), and by over 0.1 eV in 3 of 32. In tests, mostly of metals' grain boundaries, a new search in a cell of about twice the area changed the easiest direction's value by 0.15 eV on average (8% of the mean value), and by over 0.1 eV in 7 of 12, and the other direction's by 0.13 eV on average (6% of the mean value), and by over 0.1 eV in 3 of 11. One ordered boundary or interface at 0 K isn't a real one, which is more disordered and has many routes.", "lab_check": "This sort missed its lab check, of activation energies along wires' interfaces. Differences between liners or caps were off by 0.39 eV, or 128% of their measured size. Real liners and caps are often amorphous, and ours are crystals.", "clean_interface": {"method": "r²SCAN", "surface_cells_of_wire_and_partner": [14, 13], "angle_between_their_shortest_lattice_vectors_deg": 0.8, "wire_strain_percent": 0, "partner_principal_strains_percent": [0.2, -2.7], "wire_thickness_A": 13.5, "partner_thickness_A": 9.7, "wire_atoms_in_a_full_layer": 14, "wire_atoms_added_at_the_interface": 0, "wires_outer_layers": [{"atoms": 14, "spacing_from_the_partners_first_layer_A": 2.35}], "pairs_across_the_interface": {"Mo-N": {"shortest_A": 3.59}, "Mo-Ti": {"shortest_A": 2.71, "within_3.77_A": {"pairs_per_nm2": 51.9, "mean_A": 3.07}}}, "work_of_separation_J_m2": 5.09, "work_of_parting_one_layer_within_the_wire_J_m2": 6.05, "found_by": "learned potentials' searches over translations and the number of the wire's atoms, with the lowest forms relaxed in r²SCAN. The orientation and termination were chosen, and the interface was kept sharp."}, "in_the_perfect_crystal": [{"defect": "the Mo vacancy", "searched": {"PET-MAD": {"starts": 5, "forms": 1, "paths": 2}, "r²SCAN": {"forms": 1, "paths": 1}}, "forms": [{"form": "A", "emptiest_Mo_site_before_it_was_emptied": {"neighbours_A": {"Mo": [2.73, 2.73, 2.73, 2.73, 2.73, 2.73, 2.73, 2.73, 3.15, 3.15, 3.15, 3.15, 3.15, 3.15]}, "next_atom_beyond_those_A": 4.46, "Voronoi_volume_A3": 15.6}, "nearest_atom_to_that_site_now_A": 2.71, "over_the_lowest_form_eV": {"r²SCAN": 0.0}}], "formation_energy_eV": {"r²SCAN": 3.06, "PBEsol": 2.98, "RPBE": 2.76}, "main_hops": [{"hop": 1, "between_forms": ["A", "A"], "atoms_that_move_A": [["Mo", 2.7]], "Mo_at_the_top": {"neighbours_A": {"Mo": [2.65, 2.65, 2.66, 2.69, 2.69, 2.69]}, "next_atom_beyond_those_A": 3.26, "Voronoi_volume_A3": 19.3, "Bader_charge_e": 0.13}, "top_over_its_two_ends_eV": {"r²SCAN": [1.35, 1.35]}, "top_over_the_lowest_form_eV": {"r²SCAN": 1.35}}], "lowest_route_in_any_direction": {"hops_in_a_repeat": 1, "repeat_A": 2.74, "highest_hop": 1, "migration_barrier_eV": {"r²SCAN": 1.35, "PBEsol": 1.25, "RPBE": 1.19}}}, {"defect": "the Mo interstitial", "searched": {"PET-MAD": {"starts": 39, "forms": 3, "paths": 282}, "r²SCAN": {"forms": 3, "paths": 7, "further_tops_looked_at": 23}}, "forms": [{"form": "A", "Mo_atom_farthest_off_a_site": {"neighbours_A": {"Mo": [2.22, 2.28, 2.49, 2.63, 2.63, 2.77, 2.78]}, "next_atom_beyond_those_A": 3.04, "Voronoi_volume_A3": 13.9, "from_the_nearest_Mo_site_A": 1.11, "Bader_charge_e": -0.23}, "host_atoms_well_off_their_sites": 2, "over_the_lowest_form_eV": {"r²SCAN": 0.0}}, {"form": "B", "Mo_atom_farthest_off_a_site": {"neighbours_A": {"Mo": [2.22, 2.28, 2.49, 2.63, 2.63, 2.77, 2.77]}, "next_atom_beyond_those_A": 3.03, "Voronoi_volume_A3": 13.9, "from_the_nearest_Mo_site_A": 1.11, "Bader_charge_e": -0.23}, "host_atoms_well_off_their_sites": 2, "over_the_lowest_form_eV": {"r²SCAN": 0.0}}], "formation_energy_eV": {"r²SCAN": 7.97, "PBEsol": 7.82, "RPBE": 7.41}, "main_hops": [{"hop": 1, "between_forms": ["A", "B"], "atoms_that_move_A": [["Mo", 0.72]], "Mo_at_the_top": {"neighbours_A": {"Mo": [2.25, 2.25, 2.54, 2.54, 2.7, 2.7, 2.85, 2.86]}, "next_atom_beyond_those_A": 3.25, "Voronoi_volume_A3": 13.9, "Bader_charge_e": -0.25}, "top_over_its_two_ends_eV": {"r²SCAN": [0.07, 0.07]}, "top_over_the_lowest_form_eV": {"r²SCAN": 0.07}}], "lowest_route_in_any_direction": {"hops_in_a_repeat": 2, "repeat_A": 5.46, "highest_hop": 1, "migration_barrier_eV": {"r²SCAN": 0.07, "PBEsol": 0.05, "RPBE": 0.06}}}], "at_the_interface": [{"defect": "the Mo vacancy", "searched": {"PET-MAD": {"starts": 60, "forms": 32, "paths": 173}, "r²SCAN": {"forms": 11, "paths": 4, "further_tops_looked_at": 7}}, "forms": [{"form": "A", "emptiest_Mo_site_before_it_was_emptied": {"height_A": -1.21, "neighbours_A": {"Mo": [2.68, 2.68, 2.69, 2.71, 2.74, 2.75, 3.12, 3.14, 3.19, 3.22], "Ti": [2.73, 3.05, 3.12]}, "next_atom_beyond_those_A": 3.61, "Voronoi_volume_A3": 16.2}, "nearest_atom_to_that_site_now_A": 2.6, "over_the_lowest_form_eV": {"r²SCAN": 0.0}}, {"form": "B", "emptiest_Mo_site_before_it_was_emptied": {"height_A": -1.2, "neighbours_A": {"Mo": [2.66, 2.69, 2.71, 2.71, 2.73, 2.75, 3.13, 3.14, 3.15, 3.22], "Ti": [2.72, 3.0, 3.15]}, "next_atom_beyond_those_A": 3.6, "Voronoi_volume_A3": 16.1}, "nearest_atom_to_that_site_now_A": 2.6, "over_the_lowest_form_eV": {"r²SCAN": 0.02}}, {"form": "C", "emptiest_Mo_site_before_it_was_emptied": {"height_A": -1.19, "neighbours_A": {"Mo": [2.68, 2.7, 2.72, 2.73, 2.74, 2.76, 3.12, 3.15, 3.2, 3.22], "Ti": [2.74, 2.94, 3.27]}, "next_atom_beyond_those_A": 3.61, "Voronoi_volume_A3": 16.4}, "nearest_atom_to_that_site_now_A": 2.51, "over_the_lowest_form_eV": {"r²SCAN": 0.06}}, {"form": "D", "emptiest_Mo_site_before_it_was_emptied": {"height_A": -1.18, "neighbours_A": {"Mo": [2.67, 2.71, 2.72, 2.72, 2.74, 2.76, 3.12, 3.13, 3.16, 3.19], "Ti": [2.71, 2.9, 3.24]}, "next_atom_beyond_those_A": 3.59, "Voronoi_volume_A3": 16.1}, "nearest_atom_to_that_site_now_A": 2.59, "over_the_lowest_form_eV": {"r²SCAN": 0.1}}, {"form": "E", "emptiest_Mo_site_before_it_was_emptied": {"height_A": -3.43, "neighbours_A": {"Mo": [2.7, 2.71, 2.72, 2.72, 2.73, 2.73, 2.74, 2.78, 3.13, 3.13, 3.14, 3.15, 3.16, 3.16]}, "next_atom_beyond_those_A": 4.43, "Voronoi_volume_A3": 15.6}, "nearest_atom_to_that_site_now_A": 2.68, "over_the_lowest_form_eV": {"r²SCAN": 0.25}}, {"form": "F", "emptiest_Mo_site_before_it_was_emptied": {"height_A": -3.43, "neighbours_A": {"Mo": [2.71, 2.71, 2.72, 2.72, 2.72, 2.73, 2.74, 2.77, 3.13, 3.13, 3.13, 3.14, 3.16, 3.16]}, "next_atom_beyond_those_A": 4.44, "Voronoi_volume_A3": 15.6}, "nearest_atom_to_that_site_now_A": 2.68, "over_the_lowest_form_eV": {"r²SCAN": 0.26}}, {"form": "G", "emptiest_Mo_site_before_it_was_emptied": {"height_A": -3.42, "neighbours_A": {"Mo": [2.71, 2.72, 2.72, 2.72, 2.73, 2.73, 2.73, 2.75, 3.13, 3.13, 3.13, 3.14, 3.15, 3.16]}, "next_atom_beyond_those_A": 4.42, "Voronoi_volume_A3": 15.6}, "nearest_atom_to_that_site_now_A": 2.68, "over_the_lowest_form_eV": {"r²SCAN": 0.3}}, {"form": "H", "emptiest_Mo_site_before_it_was_emptied": {"height_A": -3.39, "neighbours_A": {"Mo": [2.69, 2.72, 2.73, 2.73, 2.73, 2.74, 2.74, 2.75, 3.14, 3.15, 3.15, 3.15, 3.16, 3.16]}, "next_atom_beyond_those_A": 4.4, "Voronoi_volume_A3": 15.6}, "nearest_atom_to_that_site_now_A": 2.68, "over_the_lowest_form_eV": {"r²SCAN": 0.36}}], "formation_energy_eV": {"r²SCAN": 2.86, "PBEsol": 2.83, "RPBE": 2.59}, "main_hops": [{"hop": 1, "between_forms": ["A", "B"], "atoms_that_move_A": [["Mo", 2.51]], "Mo_at_the_top": {"height_A": -1.11, "neighbours_A": {"Mo": [2.6, 2.69, 2.74, 2.74], "Ti": [2.75, 2.8]}, "next_atom_beyond_those_A": 3.08, "Voronoi_volume_A3": 19.6, "Bader_charge_e": -0.44}, "top_over_its_two_ends_eV": {"r²SCAN": [0.92, 0.91]}, "top_over_the_lowest_form_eV": {"r²SCAN": 0.92}}, {"hop": 2, "between_forms": ["C", "D"], "atoms_that_move_A": [["Mo", 2.65]], "Mo_at_the_top": {"height_A": -1.13, "neighbours_A": {"Mo": [2.56, 2.61, 2.66, 2.85, 3.02], "Ti": [2.58, 3.01]}, "next_atom_beyond_those_A": 3.28, "Voronoi_volume_A3": 19.5, "Bader_charge_e": -0.36}, "top_over_its_two_ends_eV": {"r²SCAN": [0.86, 0.83]}, "top_over_the_lowest_form_eV": {"r²SCAN": 0.92}}, {"hop": 3, "between_forms": ["D", "B"], "atoms_that_move_A": [["Mo", 2.57]], "Mo_at_the_top": {"height_A": -1.11, "neighbours_A": {"Mo": [2.59, 2.69, 2.74, 2.75, 3.23, 3.24], "Ti": [2.74, 2.84, 3.02]}, "next_atom_beyond_those_A": 3.46, "Voronoi_volume_A3": 19.6, "Bader_charge_e": -0.45}, "top_over_its_two_ends_eV": {"r²SCAN": [0.85, 0.93]}, "top_over_the_lowest_form_eV": {"r²SCAN": 0.95}}, {"hop": 4, "between_forms": ["C", "A"], "atoms_that_move_A": [["Mo", 2.48]], "Mo_at_the_top": {"height_A": -1.11, "neighbours_A": {"Mo": [2.61, 2.69, 2.73, 2.75], "Ti": [2.76, 2.77]}, "next_atom_beyond_those_A": 3.15, "Voronoi_volume_A3": 19.7, "Bader_charge_e": -0.43}, "top_over_its_two_ends_eV": {"r²SCAN": [0.92, 0.98]}, "top_over_the_lowest_form_eV": {"r²SCAN": 0.98}}], "lowest_route_along_[-111]": {"hops_in_a_repeat": 4, "repeat_A": {"[-111]": 7.28, "[1-12]": 2.57}, "highest_hop": 4, "migration_barrier_eV": {"r²SCAN": 0.98, "PBEsol": 0.96, "RPBE": 0.9}}, "lowest_route_along_[1-12]": {"hops_in_a_repeat": 4, "repeat_A": {"[-111]": 7.28, "[1-12]": 2.57}, "highest_hop": 4, "migration_barrier_eV": {"r²SCAN": 0.98, "PBEsol": 0.96, "RPBE": 0.9}}}, {"defect": "the Mo interstitial", "searched": {"PET-MAD": {"starts": 284, "forms": 45, "paths": 146}, "r²SCAN": {"forms": 9, "paths": 6, "further_tops_looked_at": 10}}, "forms": [{"form": "A", "Mo_atom_farthest_off_a_site": {"height_A": -1.07, "neighbours_A": {"Mo": [2.24, 2.34, 2.53, 2.66], "Ti": [2.76, 2.82]}, "next_atom_beyond_those_A": 2.87, "Voronoi_volume_A3": 14.6, "from_the_nearest_Mo_site_A": 1.18, "Bader_charge_e": -0.6}, "host_atoms_well_off_their_sites": 2, "over_the_lowest_form_eV": {"r²SCAN": 0.0}}, {"form": "B", "Mo_atom_farthest_off_a_site": {"height_A": -1.17, "neighbours_A": {"Mo": [2.25, 2.32, 2.53, 2.6], "Ti": [2.82]}, "next_atom_beyond_those_A": 2.88, "Voronoi_volume_A3": 14.7, "from_the_nearest_Mo_site_A": 1.17, "Bader_charge_e": -0.44}, "host_atoms_well_off_their_sites": 2, "over_the_lowest_form_eV": {"r²SCAN": 0.01}}, {"form": "C", "Mo_atom_farthest_off_a_site": {"height_A": -0.98, "neighbours_A": {"Mo": [2.31, 2.31, 2.66, 2.67, 2.83, 2.86], "Ti": [2.68, 2.73]}, "next_atom_beyond_those_A": 3.31, "Voronoi_volume_A3": 14.9, "from_the_nearest_Mo_site_A": 1.24, "Bader_charge_e": -0.64}, "host_atoms_well_off_their_sites": 3, "over_the_lowest_form_eV": {"r²SCAN": 0.02}}, {"form": "D", "Mo_atom_farthest_off_a_site": {"height_A": -1.18, "neighbours_A": {"Mo": [2.26, 2.31, 2.52, 2.6], "Ti": [2.83]}, "next_atom_beyond_those_A": 2.88, "Voronoi_volume_A3": 14.7, "from_the_nearest_Mo_site_A": 1.3, "Bader_charge_e": -0.43}, "host_atoms_well_off_their_sites": 2, "over_the_lowest_form_eV": {"r²SCAN": 0.06}}, {"form": "E", "Mo_atom_farthest_off_a_site": {"height_A": -1.14, "neighbours_A": {"Mo": [2.27, 2.32, 2.54, 2.63, 2.86], "Ti": [2.84]}, "next_atom_beyond_those_A": 2.88, "Voronoi_volume_A3": 14.7, "from_the_nearest_Mo_site_A": 1.38, "Bader_charge_e": -0.52}, "host_atoms_well_off_their_sites": 3, "over_the_lowest_form_eV": {"r²SCAN": 0.09}}, {"form": "F", "Mo_atom_farthest_off_a_site": {"height_A": -0.73, "neighbours_A": {"Mo": [2.32, 2.32, 2.41, 2.49, 2.7], "Ti": [2.52, 2.58]}, "next_atom_beyond_those_A": 3.13, "Voronoi_volume_A3": 13.4, "from_the_nearest_Mo_site_A": 1.57, "Bader_charge_e": -0.92}, "host_atoms_well_off_their_sites": 1, "over_the_lowest_form_eV": {"r²SCAN": 0.28}}, {"form": "G", "Mo_atom_farthest_off_a_site": {"height_A": -0.73, "neighbours_A": {"Mo": [2.32, 2.32, 2.41, 2.49, 2.7], "Ti": [2.52, 2.58]}, "next_atom_beyond_those_A": 3.14, "Voronoi_volume_A3": 13.4, "from_the_nearest_Mo_site_A": 1.58, "Bader_charge_e": -0.93}, "host_atoms_well_off_their_sites": 1, "over_the_lowest_form_eV": {"r²SCAN": 0.28}}], "formation_energy_eV": {"r²SCAN": 4.85, "PBEsol": 4.84, "RPBE": 4.61}, "main_hops": [{"hop": 1, "between_forms": ["E", "B"], "atoms_that_move_A": [["Mo", 1.49], ["Mo", 1.44], ["Mo", 1.44], ["Mo", 1.15], ["Mo", 1.08], ["Mo", 0.83]], "Mo_at_the_top": {"height_A": -1.19, "neighbours_A": {"Mo": [2.36, 2.43, 2.59, 2.66, 2.77], "Ti": [2.73]}, "next_atom_beyond_those_A": 3.01, "Voronoi_volume_A3": 15.3, "Bader_charge_e": -0.4}, "top": "Its higher end, as no barrier was found between the two.", "top_over_its_two_ends_eV": {"r²SCAN": [0.0, 0.08]}, "top_over_the_lowest_form_eV": {"r²SCAN": 0.09}}, {"hop": 2, "between_forms": ["F", "B"], "atoms_that_move_A": [["Mo", 1.08], ["Mo", 0.94]], "Mo_at_the_top": {"height_A": -0.81, "neighbours_A": {"Mo": [2.31, 2.33, 2.4, 2.58, 2.67], "Ti": [2.52, 2.69]}, "next_atom_beyond_those_A": 3.07, "Voronoi_volume_A3": 13.7, "Bader_charge_e": -0.85}, "top_over_its_two_ends_eV": {"r²SCAN": [0.07, 0.35]}, "top_over_the_lowest_form_eV": {"r²SCAN": 0.35}}, {"hop": 3, "between_forms": ["E", "F"], "atoms_that_move_A": [["Mo", 1.67], ["Mo", 1.37], ["Mo", 0.98], ["Mo", 0.85]], "Mo_at_the_top": {"height_A": -0.82, "neighbours_A": {"Mo": [2.3, 2.35, 2.38, 2.63, 2.67], "Ti": [2.53, 2.68]}, "next_atom_beyond_those_A": 3.11, "Voronoi_volume_A3": 13.9, "Bader_charge_e": -0.84}, "top_over_its_two_ends_eV": {"r²SCAN": [0.28, 0.09]}, "top_over_the_lowest_form_eV": {"r²SCAN": 0.36}}], "lowest_route_along_[-111]": {"hops_in_a_repeat": 3, "repeat_A": {"[-111]": 7.28, "[1-12]": 2.57}, "highest_hop": 3, "migration_barrier_eV": {"r²SCAN": 0.36, "PBEsol": 0.35, "RPBE": 0.31}}, "lowest_route_along_[1-12]": {"hops_in_a_repeat": 3, "repeat_A": {"[-111]": 7.28, "[1-12]": 2.57}, "highest_hop": 3, "migration_barrier_eV": {"r²SCAN": 0.36, "PBEsol": 0.35, "RPBE": 0.31}}}], "result": {"in the perfect crystal": {"carried_in_r²SCAN_by": "the Mo vacancy", "activation_energy_eV": {"r²SCAN": 4.41, "PBEsol": 4.23, "RPBE": 3.96}}, "along [-111]": {"carried_in_r²SCAN_by": "the Mo vacancy", "activation_energy_eV": {"r²SCAN": 3.84, "PBEsol": 3.78, "RPBE": 3.49}}, "along [1-12]": {"carried_in_r²SCAN_by": "the Mo vacancy", "activation_energy_eV": {"r²SCAN": 3.84, "PBEsol": 3.78, "RPBE": 3.49}}, "easiest_direction_less_the_perfect_crystal_eV": {"r²SCAN": -0.57, "PBEsol": -0.44, "RPBE": -0.47}, "agreement": "The methods agree on the sign. In r²SCAN, PBEsol and RPBE the activation energy is lower along the interface. They span 0.13 eV, or 23% of the largest.", "log10_rates": {"about": "The common logarithm of (kT/h) exp(−E/kT), per second, with that activation energy as E. The prefactor is assumed, and entropies and correlation are left out, so it may be off by a few powers of ten.", "at_100_C": {"easiest direction": {"r²SCAN": -39.0, "PBEsol": -38.2, "RPBE": -34.2, "spread": 4.8}, "perfect crystal": {"r²SCAN": -46.7, "PBEsol": -44.2, "RPBE": -40.6, "spread": 6.1}}, "at_400_C": {"easiest direction": {"r²SCAN": -15.6, "PBEsol": -15.2, "RPBE": -13.0, "spread": 2.6}, "perfect crystal": {"r²SCAN": -19.9, "PBEsol": -18.5, "RPBE": -16.5, "spread": 3.4}}}}, "structures": {"of": "the Mo vacancy, at the interface, relaxed in r²SCAN", "cell_A": [[7.2762, 2.5725, 0.0], [-1.819, 12.8626, 0.0], [1.4082, 1.3979, 23.1221]], "interface_at_z_A": 11.56, "symbols": "N N N N N N N N N N N N N Ti Ti Ti Ti Ti Ti Ti Ti Ti Ti Ti Ti Ti Mo Mo Mo Mo Mo Mo Mo Mo Mo Mo Mo Mo Mo Mo Ti Ti Ti Ti Ti Ti Ti Ti Ti Ti Ti Ti Ti N N N N N N N N N N N N N Ti Ti Ti Ti Ti Ti Ti Ti Ti Ti Ti Ti Ti N N N N N N N N N N N N N Ti Ti Ti Ti Ti Ti Ti Ti Ti Ti Ti Ti Ti Mo Mo Mo Mo Mo Mo Mo Mo Mo Mo Mo Mo Mo Mo Mo Mo Mo Mo Mo Mo Mo Mo Mo Mo Mo Mo Mo Mo Mo Mo Mo Mo Mo Mo Mo Mo Mo Mo Mo Mo Mo Mo Mo Mo Mo Mo Mo Mo Mo Mo Mo Mo Mo Mo Mo Mo Mo Mo Mo Mo Mo Mo Mo Mo Mo Mo Mo Mo Mo", "lowest_form_A": [[0.02, 13.75, 18.85], [1.5, 11.16, 18.86], [6.19, 3.46, 18.85], [5.85, 13.73, 18.86], [7.36, 11.15, 18.87], [1.68, 6.02, 18.86], [2.94, 13.74, 18.85], [4.42, 11.15, 18.86], [5.99, 8.58, 18.86], [7.6, 6.03, 18.85], [3.03, 8.58, 18.87], [4.64, 6.02, 18.85], [3.26, 3.46, 18.85], [1.85, 2.61, 20.04], [1.47, 12.88, 20.05], [6.18, 5.19, 20.03], [5.85, 15.46, 20.05], [-0.0, 10.3, 20.05], [1.55, 7.74, 20.03], [4.77, 2.6, 20.05], [4.37, 12.88, 20.05], [5.86, 10.31, 20.04], [7.5, 7.76, 20.02], [2.92, 10.3, 20.05], [4.52, 7.74, 20.02], [3.21, 5.19, 20.02], [-0.44, 14.19, 22.39], [3.23, 3.9, 22.43], [2.43, 6.52, 22.39], [1.53, 9.12, 22.4], [0.56, 11.66, 22.37], [5.93, 3.9, 22.41], [5.13, 6.5, 22.4], [4.26, 9.12, 22.4], [3.32, 11.68, 22.38], [2.31, 14.2, 22.38], [7.82, 6.48, 22.42], [6.98, 9.1, 22.39], [6.07, 11.69, 22.39], [5.07, 14.22, 22.37], [4.4, 12.9, 12.77], [5.99, 10.31, 12.74], [1.4, 12.9, 12.72], [3.0, 10.31, 12.66], [4.66, 7.75, 12.73], [6.18, 5.18, 12.73], [0.04, 10.31, 12.74], [1.7, 7.75, 12.75], [3.27, 5.17, 12.72], [4.71, 2.59, 12.72], [0.34, 5.18, 12.73], [1.8, 2.6, 12.72], [5.79, 15.47, 12.74], [2.94, 12.04, 13.86], [4.51, 9.48, 13.89], [0.01, 12.03, 13.93], [1.58, 9.47, 13.9], [3.18, 6.91, 13.9], [4.7, 4.32, 13.92], [5.9, 12.03, 13.93], [0.22, 6.9, 13.91], [1.77, 4.33, 13.92], [3.25, 1.74, 13.92], [6.11, 6.91, 13.91], [7.61, 4.32, 13.93], [4.36, 14.6, 13.94], [2.91, 13.74, 15.12], [4.44, 11.18, 15.11], [-0.02, 13.75, 15.13], [1.53, 11.18, 15.11], [3.09, 8.62, 15.12], [4.63, 6.05, 15.13], [5.85, 13.74, 15.14], [0.13, 8.61, 15.13], [1.7, 6.05, 15.13], [3.22, 3.46, 15.13], [6.03, 8.62, 15.13], [7.57, 6.04, 15.13], [6.15, 3.46, 15.13], [1.48, 12.88, 16.39], [3.01, 10.32, 16.39], [5.83, 15.46, 16.39], [0.07, 10.31, 16.39], [1.63, 7.75, 16.38], [3.2, 5.17, 16.38], [4.41, 12.88, 16.39], [5.95, 10.32, 16.38], [7.52, 7.75, 16.38], [1.79, 2.6, 16.38], [4.58, 7.75, 16.38], [6.13, 5.17, 16.38], [4.72, 2.6, 16.39], [1.47, 14.6, 17.65], [2.98, 12.02, 17.65], [7.63, 4.32, 17.66], [0.05, 12.02, 17.65], [1.56, 9.44, 17.64], [3.12, 6.88, 17.64], [4.4, 14.6, 17.65], [5.9, 12.01, 17.65], [7.45, 9.44, 17.64], [1.75, 4.31, 17.64], [4.5, 9.44, 17.64], [6.07, 6.88, 17.64], [4.69, 4.32, 17.65], [4.6, 14.11, 1.48], [0.96, 1.24, 1.5], [0.06, 3.82, 1.53], [6.45, 8.96, 1.5], [5.52, 11.55, 1.47], [1.87, 14.1, 1.49], [2.78, 3.82, 1.52], [1.9, 6.39, 1.51], [0.98, 8.97, 1.48], [0.05, 11.54, 1.47], [5.5, 3.82, 1.51], [4.62, 6.39, 1.53], [3.71, 8.97, 1.48], [2.79, 11.54, 1.47], [3.7, 12.82, 3.71], [5.52, 15.39, 3.72], [6.43, 5.1, 3.74], [5.52, 7.67, 3.73], [4.61, 10.25, 3.71], [0.97, 12.82, 3.72], [1.88, 2.53, 3.73], [0.97, 5.1, 3.73], [0.06, 7.67, 3.71], [-0.85, 10.25, 3.71], [4.61, 2.52, 3.73], [3.7, 5.1, 3.74], [2.78, 7.68, 3.73], [1.88, 10.25, 3.71], [2.79, 11.53, 5.95], [4.61, 14.09, 5.97], [5.52, 3.81, 5.98], [4.61, 6.38, 5.96], [3.7, 8.96, 5.95], [0.06, 11.53, 5.96], [0.98, 1.23, 5.98], [0.06, 3.81, 5.97], [6.43, 8.96, 5.96], [5.52, 11.53, 5.94], [1.89, 14.1, 5.96], [2.79, 3.81, 5.98], [1.88, 6.38, 5.96], [0.98, 8.97, 5.95], [1.9, 10.24, 8.17], [3.74, 12.82, 8.18], [4.64, 2.51, 8.21], [3.7, 5.09, 8.2], [2.76, 7.67, 8.17], [-0.82, 10.25, 8.17], [5.55, 15.39, 8.2], [6.43, 5.09, 8.21], [5.5, 7.67, 8.18], [4.58, 10.26, 8.16], [1.03, 12.8, 8.21], [1.9, 2.52, 8.2], [0.96, 5.09, 8.19], [0.04, 7.67, 8.15], [0.9, 8.95, 10.39], [2.0, 14.1, 10.38], [2.78, 3.79, 10.41], [1.79, 6.34, 10.38], [5.48, 11.57, 10.36], [4.73, 14.12, 10.41], [5.55, 3.81, 10.42], [4.53, 6.36, 10.39], [3.63, 8.93, 10.39], [0.22, 11.58, 10.37], [1.05, 1.24, 10.41], [7.29, 6.36, 10.4], [6.34, 8.93, 10.38]], "top_of_the_easiest_route_A": [[0.02, 13.75, 18.85], [1.5, 11.16, 18.86], [6.19, 3.46, 18.85], [5.85, 13.73, 18.86], [7.36, 11.15, 18.87], [1.68, 6.02, 18.86], [2.94, 13.74, 18.85], [4.42, 11.15, 18.86], [5.99, 8.58, 18.86], [7.6, 6.03, 18.85], [3.03, 8.58, 18.87], [4.64, 6.02, 18.85], [3.26, 3.46, 18.85], [1.85, 2.61, 20.04], [1.47, 12.88, 20.05], [6.18, 5.19, 20.03], [5.85, 15.46, 20.05], [-0.0, 10.3, 20.05], [1.55, 7.74, 20.03], [4.77, 2.6, 20.05], [4.37, 12.88, 20.05], [5.86, 10.31, 20.04], [7.5, 7.76, 20.02], [2.92, 10.3, 20.05], [4.52, 7.74, 20.02], [3.21, 5.19, 20.02], [-0.44, 14.19, 22.39], [3.23, 3.9, 22.43], [2.43, 6.52, 22.39], [1.53, 9.12, 22.4], [0.56, 11.66, 22.37], [5.93, 3.9, 22.41], [5.13, 6.5, 22.4], [4.26, 9.12, 22.4], [3.32, 11.68, 22.38], [2.31, 14.2, 22.38], [7.82, 6.48, 22.42], [6.98, 9.1, 22.39], [6.07, 11.69, 22.39], [5.07, 14.22, 22.37], [4.34, 12.9, 12.78], [5.91, 10.33, 12.67], [1.43, 12.88, 12.71], [2.96, 10.32, 12.73], [4.64, 7.75, 12.74], [6.18, 5.17, 12.73], [0.03, 10.33, 12.76], [1.65, 7.75, 12.74], [3.26, 5.18, 12.72], [4.71, 2.59, 12.72], [0.32, 5.19, 12.72], [1.81, 2.6, 12.72], [5.8, 15.46, 12.73], [2.93, 12.03, 13.92], [4.5, 9.48, 13.9], [0.01, 12.03, 13.94], [1.55, 9.46, 13.93], [3.15, 6.91, 13.9], [4.69, 4.33, 13.92], [5.87, 12.04, 13.9], [0.18, 6.92, 13.89], [1.76, 4.34, 13.9], [3.25, 1.74, 13.93], [6.1, 6.91, 13.9], [7.61, 4.32, 13.93], [4.36, 14.62, 13.94], [2.9, 13.75, 15.13], [4.45, 11.17, 15.12], [-0.02, 13.75, 15.12], [1.51, 11.18, 15.14], [3.07, 8.61, 15.13], [4.62, 6.05, 15.12], [5.84, 13.75, 15.14], [0.11, 8.61, 15.12], [1.68, 6.05, 15.12], [3.21, 3.47, 15.12], [6.02, 8.62, 15.12], [7.56, 6.05, 15.12], [6.14, 3.47, 15.13], [1.47, 12.89, 16.4], [3.0, 10.31, 16.39], [5.82, 15.46, 16.39], [0.06, 10.31, 16.39], [1.62, 7.75, 16.38], [3.19, 5.18, 16.38], [4.4, 12.89, 16.4], [5.94, 10.32, 16.38], [7.52, 7.75, 16.38], [1.79, 2.6, 16.38], [4.57, 7.75, 16.38], [6.13, 5.18, 16.38], [4.71, 2.6, 16.39], [1.47, 14.6, 17.65], [2.97, 12.02, 17.65], [7.63, 4.32, 17.66], [0.04, 12.02, 17.65], [1.56, 9.44, 17.65], [3.12, 6.87, 17.64], [4.4, 14.6, 17.66], [5.9, 12.01, 17.65], [7.44, 9.44, 17.64], [1.74, 4.31, 17.64], [4.5, 9.44, 17.64], [6.07, 6.88, 17.64], [4.69, 4.32, 17.65], [4.61, 14.11, 1.48], [0.97, 1.24, 1.5], [0.07, 3.82, 1.53], [6.46, 8.96, 1.5], [5.53, 11.54, 1.47], [1.88, 14.1, 1.49], [2.79, 3.81, 1.52], [1.91, 6.39, 1.51], [0.99, 8.97, 1.47], [0.07, 11.54, 1.47], [5.52, 3.82, 1.51], [4.63, 6.39, 1.52], [3.73, 8.97, 1.48], [2.8, 11.54, 1.47], [3.72, 12.82, 3.71], [5.54, 15.39, 3.72], [6.46, 5.1, 3.74], [5.54, 7.67, 3.73], [4.63, 10.25, 3.71], [0.99, 12.82, 3.71], [1.9, 2.53, 3.73], [0.99, 5.1, 3.73], [0.09, 7.67, 3.71], [-0.82, 10.25, 3.71], [4.63, 2.53, 3.73], [3.72, 5.1, 3.74], [2.81, 7.68, 3.72], [1.9, 10.25, 3.71], [2.82, 11.53, 5.94], [4.65, 14.1, 5.96], [5.56, 3.81, 5.98], [4.64, 6.38, 5.96], [3.74, 8.96, 5.94], [0.1, 11.52, 5.97], [1.02, 1.23, 5.99], [0.09, 3.81, 5.97], [6.47, 8.96, 5.95], [5.56, 11.54, 5.92], [1.92, 14.1, 5.96], [2.82, 3.81, 5.98], [1.91, 6.39, 5.96], [1.01, 8.96, 5.94], [1.95, 10.24, 8.18], [3.8, 12.83, 8.12], [4.68, 2.52, 8.22], [3.73, 5.08, 8.21], [2.8, 7.65, 8.14], [-0.78, 10.24, 8.18], [5.61, 15.39, 8.21], [6.47, 5.09, 8.21], [5.53, 7.67, 8.19], [4.64, 10.23, 8.1], [1.09, 12.8, 8.22], [1.94, 2.52, 8.22], [0.99, 5.09, 8.2], [0.06, 7.69, 8.16], [0.97, 8.99, 10.36], [3.99, 11.48, 10.45], [2.07, 14.09, 10.4], [2.81, 3.79, 10.41], [1.8, 6.35, 10.37], [4.8, 14.11, 10.4], [5.59, 3.8, 10.42], [4.57, 6.34, 10.39], [3.63, 8.9, 10.4], [0.3, 11.58, 10.39], [1.1, 1.24, 10.42], [7.32, 6.36, 10.4], [6.34, 8.98, 10.36]]}, "run_times": ["search for forms and paths on the learned potential PET-MAD, 2 runs (174 to 176 atoms): 673 to 2,991 s each on 16 vCPUs (AMD EPYC, Intel Xeon).", "r²SCAN relaxations of forms, paths and saddles in the DFT code, 34 runs (129 to 176 atoms): 230 to 7,047 s each on 16 vCPUs (AMD EPYC, AMD EPYC 9755, Intel Xeon, Intel Xeon 6975P-C, Intel Xeon Platinum 8488C).", "search for forms and paths on the learned potential PET-MAD, 28 runs (127 to 176 atoms): 2 to 1,010 s each on 8 vCPUs (AMD EPYC, Intel Xeon).", "r²SCAN single point, with a search for lower electronic states, in the DFT code, 15 runs (127 to 175 atoms): 39 to 62 s each on one H200.", "PBEsol stresses of the perfect crystal, for its lattice, in the DFT code (1 atoms): 5 s on 16 vCPUs (AMD EPYC).", "PBEsol single point, with a search for lower electronic states, in the DFT code, 7 runs (127 to 175 atoms): 26 to 32 s each on one H200.", "RPBE stresses of the perfect crystal, for its lattice, in the DFT code (1 atoms): 4 s on 16 vCPUs (AMD EPYC).", "RPBE single point, with a search for lower electronic states, in the DFT code, 7 runs (127 to 175 atoms): 24 to 29 s each on one H200.", "r²SCAN single point, with a search for lower electronic states, in the DFT code, 11 runs (129 to 176 atoms): 36 to 68 s each on one H100.", "r²SCAN single point, with a search for lower electronic states, in the DFT code, 2 runs (128 to 176 atoms): 387 to 1,119 s each on 16 vCPUs (AMD EPYC, Intel Xeon).", "PBEsol single point, with a search for lower electronic states, in the DFT code, 7 runs (129 to 176 atoms): 28 to 34 s each on one H100.", "RPBE single point, with a search for lower electronic states, in the DFT code, 7 runs (129 to 176 atoms): 20 to 32 s each on one H100.", "r²SCAN relaxations of forms, paths and saddles in the DFT code, 24 runs (127 to 129 atoms): 148 to 6,823 s each on 8 vCPUs (AMD EPYC, AMD EPYC 9755, Intel Xeon).", "r²SCAN relaxations of forms, paths and saddles in the DFT code, in which at least one calculation stopped for want of memory, 2 runs: 553 to 3,922 s each on 8 vCPUs (AMD EPYC 9755).", "PBEsol single point, with a search for lower electronic states, in the DFT code (128 atoms): 217 s on 16 vCPUs (AMD EPYC).", "RPBE single point, with a search for lower electronic states, in the DFT code (128 atoms): 160 s on 16 vCPUs (AMD EPYC)."]}